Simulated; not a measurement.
{"formula": "SrPt2Ga", "space_group": "R-3m", "property": "Bader charges", "method": {"name": "r²SCAN, with Bader's analysis of the density", "program": "our DFT code", "known_error": "In our tests on over 100 crystals, our DFT code's and VASP's mean charges of an element differed by 0.01 e in the median, and by about 0.3 e at most, in perchlorates, where our DFT code's match a calculation with all the electrons."}, "notes": ["Sites are numbered by element in the order of the structure's list, and are given only where an element's atoms differ by 0.05 e or more.", "A Bader charge is not an oxidation state: in a salt it's usually smaller, and in an alloy it also counts how the atoms share the space.", "Our own script averages the atoms' charges, and gives any maximum of the density on a bond between two like atoms of a non-metal or metalloid to those atoms.", "Electrons between the atoms, as in an electride, count as an atom's unless the density has a maximum there.", "The values leave out spin–orbit coupling."], "values": {"mean_charges_e": {"Sr": 1.37, "Pt": -0.94, "Ga": 0.51}, "charges_of_unlike_sites_e": {"Sr1": 1.42, "Sr2": 1.35, "Ga1": 0.29, "Ga2": 0.62}, "mean_basin_volumes_Å3": {"Sr": 17.2, "Pt": 22.9, "Ga": 13.6}}, "structure": {"cell": {"a": 5.692, "c": 24.607}, "sites": [["Sr", "3a", 0, 0, 0], ["Sr", "6c", 0, 0, 0.1398], ["Pt", "18h", 0.1671, 0.8329, 0.2535], ["Ga", "3b", 0, 0, 0.5], ["Ga", "6c", 0, 0, 0.3324]], "relaxed_in": "r²SCAN", "starting_structure": "a guess, made by putting other elements into another crystal's structure, and relaxing or resizing it with learned potentials"}, "ground_state": {"method": "r²SCAN", "program": "our DFT code", "energy_above_hull_meV_per_atom": 2, "magnetic_order": "none"}, "run_times": {"this_property": ["Our DFT code, r²SCAN single point with Bader charges (12 atoms, 392 k-points): 31 s on 4 vCPUs (AMD EPYC)."]}}